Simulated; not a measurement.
{"material": "amorphous Ge₁₉Si₉Ga₆Se₄₆.₉Te₁₉.₁", "family": "chalcogenide glasses", "design": {"Ge": 19, "As": 0, "Sb": 0, "Si": 9, "Ga": 6, "chalcogens": {"Se": 71, "Te": 29}}, "nominal_atomic_percent": {"Ge": 19, "Si": 9, "Ga": 6, "Se": 46.86, "Te": 19.14}, "method": "One small cell of this glass, which a learned potential quenched from the melt. r²SCAN-D3 in the DFT code relaxed the atoms without spin, in a cell whose volume the potential had set, and HSE06 was run on the result. A gap lies between a cell's highest filled and lowest empty levels at Γ. The gap without tail states leaves about four orbitals per hundred atoms out of each band. The formation energy is from the elements' crystals, with no correction. The quench is many orders of magnitude faster than any real melt's, and the glass has no hydrogen or pores, so a deposited film may be denser or lighter. This composition may crystallise or unmix when it is really melted. In tests r²SCAN-D3 lowered the potential's resting cells by 20 to 75 meV/atom, so the potential's structures are approximate.", "check_against_measurements": "None of these values has been checked against measurements.", "atoms_in_the_cell": {"Ga": 4, "Ge": 15, "Se": 37, "Si": 7, "Te": 15}, "shows_crystalline_order": false, "formation_energy_ev_per_atom": -0.23, "r2scan_gap_ev": 0.573, "r2scan_gap_without_tail_states_ev": 1.511, "hse06_gap_ev": 0.931, "hse06_gap_without_tail_states_ev": 1.983, "relaxation": {"converged": true, "steps": 14, "energy_change_ev": -1.25, "largest_force_left_ev_per_angstrom": 0.048}, "structure_from_the_learned_potential": {"cubic_cell_side_angstrom": 13.516, "positions_angstrom": {"Ga": [[12.145, 9.554, 10.293], [4.252, 6.768, 12.116], [9.963, 2.086, 11.327], [6.802, 7.787, 1.128]], "Ge": [[12.58, 8.087, 3.258], [9.212, 6.834, 3.618], [3.57, 2.573, 3.444], [12.603, 8.521, 13.254], [3.463, 6.255, 8.971], [6.457, 3.915, 2.259], [2.068, 7.329, 5.988], [4.162, 3.195, 10.341], [12.429, 5.378, 5.423], [9.298, 13.267, 8.637], [9.388, 6.876, 8.488], [8.716, 10.255, 8.724], [6.703, 1.494, 13.046], [9.296, 4.308, 5.754], [0.826, 0.98, 5.185]], "Se": [[1.37, 5.89, 7.711], [10.722, 4.396, 3.824], [1.9, 3.726, 2.014], [4.055, 11.371, 4.595], [6.299, 5.759, 11.354], [9.663, 6.64, 10.924], [1.33, 9.515, 6.447], [7.035, 8.551, 8.993], [1.486, 12.955, 6.873], [3.775, 8.878, 10.938], [11.685, 7.006, 1.306], [4.354, 11.083, 8.043], [4.943, 4.611, 3.905], [11.08, 10.064, 12.393], [7.83, 6.143, 5.557], [11.232, 0.13, 11.983], [0.703, 10.83, 10.145], [7.375, 9.132, 12.694], [7.99, 5.63, 1.415], [2.293, 2.012, 9.233], [1.36, 0.123, 2.986], [8.924, 11.78, 10.5], [2.638, 5.141, 11.168], [1.219, 1.234, 12.886], [10.831, 9.17, 8.275], [1.225, 9.518, 0.184], [2.002, 3.098, 5.622], [8.243, 11.868, 7.024], [4.457, 7.743, 6.001], [8.702, 2.678, 13.278], [11.943, 3.509, 11.399], [12.07, 2.265, 1.472], [11.339, 7.679, 5.258], [5.094, 2.994, 0.462], [4.864, 4.192, 8.031], [4.978, 1.013, 6.55], [7.989, 2.334, 5.719]], "Si": [[3.594, 9.852, 6.259], [1.598, 9.21, 11.451], [7.596, 7.577, 11.071], [0.785, 1.829, 1.537], [3.435, 2.515, 7.374], [12.528, 1.804, 12.778], [3.715, 12.639, 6.479]], "Te": [[1.331, 6.782, 3.555], [11.833, 0.01, 8.107], [4.288, 7.178, 1.133], [13.432, 7.257, 11.021], [7.977, 1.966, 3.177], [10.983, 4.557, 7.744], [8.486, 2.192, 9.162], [9.698, 10.708, 2.011], [11.755, 1.129, 5.595], [5.985, 0.688, 10.606], [7.652, 9.27, 3.264], [12.242, 10.653, 3.061], [6.817, 12.739, 0.842], [4.154, 12.245, 0.54], [3.886, 12.457, 11.37]]}}, "structure_relaxed_by_dft": {"cubic_cell_side_angstrom": 13.516, "positions_angstrom": {"Ga": [[12.127, 9.718, 10.289], [4.345, 6.722, 12.045], [9.991, 2.189, 11.426], [6.791, 7.708, 1.09]], "Ge": [[12.662, 8.242, 3.398], [9.32, 6.801, 3.61], [3.565, 2.603, 3.31], [12.554, 8.504, 13.222], [3.541, 6.325, 8.846], [6.518, 4.025, 2.466], [1.935, 7.378, 5.953], [4.01, 3.129, 10.126], [12.605, 5.214, 5.362], [9.343, 0.012, 8.71], [9.604, 7.051, 8.184], [8.752, 10.513, 8.754], [6.535, 1.403, 13.444], [9.423, 4.346, 5.775], [0.79, 0.89, 5.124]], "Se": [[1.33, 5.975, 7.755], [10.697, 4.444, 3.777], [1.487, 3.657, 2.292], [4.122, 11.229, 4.527], [6.284, 5.851, 10.947], [9.686, 6.558, 10.626], [1.242, 9.598, 6.396], [7.133, 8.782, 8.983], [1.528, 12.908, 6.797], [3.594, 8.644, 10.656], [11.802, 7.078, 1.427], [4.339, 11.148, 7.99], [4.885, 4.639, 4.027], [11.022, 10.069, 12.373], [7.906, 6.123, 5.572], [11.445, 0.189, 11.516], [0.74, 10.803, 10.066], [7.438, 9.024, 12.671], [8.068, 5.641, 1.544], [2.371, 1.695, 9.109], [1.474, 13.495, 3.037], [8.861, 12.023, 10.549], [2.759, 4.992, 11.072], [1.249, 1.227, 12.968], [10.916, 9.59, 8.217], [1.262, 9.338, 0.098], [2.039, 3.006, 5.562], [8.345, 12.139, 7.037], [4.335, 7.766, 6.113], [8.706, 2.245, 13.514], [11.817, 3.693, 11.884], [11.952, 1.524, 1.489], [11.741, 7.553, 5.453], [5.12, 3.19, 0.64], [4.923, 3.92, 7.981], [5.032, 0.901, 6.272], [8.162, 2.304, 5.841]], "Si": [[3.5, 9.857, 6.277], [1.476, 9.079, 11.333], [7.709, 7.605, 10.955], [0.701, 1.666, 1.649], [3.482, 2.297, 7.22], [12.544, 1.731, 12.77], [3.747, 12.582, 6.318]], "Te": [[1.47, 7.042, 3.436], [11.891, 0.564, 8.381], [4.291, 7.074, 1.031], [13.208, 7.247, 10.971], [8.095, 2.052, 3.271], [11.151, 4.676, 7.709], [8.379, 2.373, 9.347], [9.658, 10.59, 1.868], [11.777, 1.165, 5.522], [5.651, 0.941, 10.895], [7.412, 9.421, 3.076], [11.838, 10.765, 3.452], [6.567, 12.585, 1.094], [3.936, 12.053, 0.645], [3.988, 12.289, 11.427]]}}, "run_times": ["a learned potential's quench at 0.5 K/ps in LAMMPS, 4 melts to a run, 4 runs (399 to 401 atoms): 4,964 to 5,329 s each on 4 vCPUs (Intel Xeon).", "a learned potential's quench of 6 small cells in LAMMPS (78 atoms): 187 s on 4 vCPUs (Intel Xeon).", "r²SCAN-D3 relaxation, 6 runs (77 to 80 atoms): 87 to 570 s each on 16 vCPUs (AMD EPYC, Intel Xeon).", "r²SCAN-D3 single point, 6 runs (77 to 80 atoms): 9 to 16 s each on 16 vCPUs (AMD EPYC, Intel Xeon).", "HSE06 single point, 6 runs (77 to 80 atoms): 29 to 43 s each on 16 vCPUs (AMD EPYC)."]}